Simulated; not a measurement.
{"series": "incorporation of an adatom, as the face changes (dopant: Mg; its sublattice: cation sites; crystal: InN; cover: none)", "what_changes": "the face", "about": "These values are gathered from the members' own records, and the series may have further members that aren't given here. A pair of members is compared in the methods that have both. The methods disagree on it if two put it in opposite orders, each by more than any stated margin, and it's otherwise too close to tell if one is within that margin. Signs are counted likewise. A percentage is null where the mean size is within the margin. Agreement between methods doesn't show that they're right.", "quantities": [{"quantity": "the incorporation energy, in eV", "methods_and_checks": ["Plane-wave PAW DFT on slabs in the DFT code, with no zero-point terms. A learned potential proposed the structures, r²SCAN+rVV10 converged them, and any other method is a single point on those. This sort of energy hasn't been checked against measurements. RPBE has no dispersion term, so can put a state that dispersion binds, as it does a large adsorbed molecule, far too high. The methods' agreement is therefore also counted without it."], "members": [{"member": "(10-10)", "r²SCAN+rVV10": -1.18, "HSE06-D3(BJ)": -1.38, "rev-vdW-DF2": -1.19, "RPBE": -1.32}, {"member": "(11-20)", "r²SCAN+rVV10": -1.21, "HSE06-D3(BJ)": -1.24, "rev-vdW-DF2": -1.23, "RPBE": -1.32}], "agreement": {"margin": 0.03, "all methods but RPBE": {"on_each_member's_sign": {"agree": 2, "disagree": 0}, "on_each_pair's_order": {"agree": 0, "disagree": 1}}, "all methods": {"on_each_member's_sign": {"agree": 2, "disagree": 0}, "on_each_pair's_order": {"agree": 0, "disagree": 1}}, "HSE06-D3(BJ) against r²SCAN+rVV10": {"on_each_member's_sign": {"agree": 2, "disagree": 0}, "on_each_pair's_order": {"agree": 0, "disagree": 0, "too_close_to_tell": 1}, "mean_difference": -0.115, "mean_absolute_difference_as_percent_of_the_mean_size": 9.6, "mean_absolute_difference_in_changes_between_members_as_percent_of_their_mean_size": 566.7}, "rev-vdW-DF2 against r²SCAN+rVV10": {"on_each_member's_sign": {"agree": 2, "disagree": 0}, "on_each_pair's_order": {"agree": 0, "disagree": 0, "too_close_to_tell": 1}, "mean_difference": -0.015, "mean_absolute_difference_as_percent_of_the_mean_size": 1.3, "mean_absolute_difference_in_changes_between_members_as_percent_of_their_mean_size": 33.3}, "RPBE against r²SCAN+rVV10": {"on_each_member's_sign": {"agree": 2, "disagree": 0}, "on_each_pair's_order": {"agree": 0, "disagree": 0, "too_close_to_tell": 1}, "mean_difference": -0.125, "mean_absolute_difference_as_percent_of_the_mean_size": 10.5, "mean_absolute_difference_in_changes_between_members_as_percent_of_their_mean_size": 100.0}}}]}